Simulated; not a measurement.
{"material": "amorphous Si₄₅La₃₆Ta₁₉ oxide", "family": "silicate, aluminate and oxynitride glasses", "design": {"Al": 0, "Mg": 0, "Sr": 0, "La": 36, "Y": 0, "Sc": 0, "Ta": 19, "Ti": 0, "nitrogen": 0}, "nominal_atomic_percent": {"Si": 15.44, "La": 12.35, "Ta": 6.52, "O": 65.69}, "method": "One small cell of this glass, which a learned potential quenched from the melt. r²SCAN in the DFT code relaxed the atoms without spin, in a cell whose volume the potential had set, and HSE06 was run on the result. A gap lies between a cell's highest filled and lowest empty levels at Γ, so tail and defect states count. The formation energy is from the elements' crystals and O₂ and N₂ molecules, with no correction. The quench is many orders of magnitude faster than any real melt's, and the glass has no hydrogen or pores, so a deposited film may be denser or lighter. This composition may crystallise or unmix when it is really melted.", "check_against_measurements": "None of these values has been checked against measurements.", "atoms_in_the_cell": {"La": 11, "O": 53, "Si": 12, "Ta": 5}, "shows_crystalline_order": false, "formation_energy_ev_per_atom": -3.271, "r2scan_gap_ev": 4.448, "hse06_gap_ev": 5.644, "relaxation": {"converged": true, "steps": 15, "energy_change_ev": -0.197, "largest_force_left_ev_per_angstrom": 0.059}, "structure_from_the_learned_potential": {"cubic_cell_side_angstrom": 10.634, "positions_angstrom": {"La": [[2.817, 9.277, 10.314], [9.264, 4.281, 1.693], [1.95, 3.617, 4.068], [8.419, 0.441, 2.752], [10.036, 0.843, 9.563], [5.449, 10.306, 5.016], [9.02, 9.138, 5.927], [2.769, 2.194, 7.782], [1.393, 7.387, 2.917], [2.343, 5.257, 10.488], [5.907, 6.995, 10.496]], "O": [[2.261, 10.474, 8.188], [0.527, 2.593, 8.461], [7.637, 7.452, 1.709], [10.498, 4.979, 3.65], [8.571, 2.036, 0.543], [7.2, 2.682, 6.669], [6.909, 2.829, 9.292], [5.383, 2.184, 4.793], [6.287, 8.872, 6.598], [4.09, 5.351, 8.997], [5.41, 4.577, 3.485], [2.432, 9.512, 3.37], [4.914, 1.233, 7.035], [5.802, 0.528, 2.643], [1.31, 0.68, 0.236], [4.493, 5.738, 1.291], [3.684, 2.664, 2.544], [2.327, 1.419, 5.34], [9.013, 4.125, 8.507], [9.862, 7.735, 7.393], [9.374, 9.72, 0.974], [10.173, 6.52, 1.308], [1.22, 3.666, 1.388], [4.824, 3.877, 6.856], [10.241, 7.447, 4.52], [3.728, 8.971, 6.445], [4.905, 6.588, 6.792], [1.598, 3.983, 6.407], [7.427, 8.888, 3.934], [6.581, 5.289, 8.31], [0.629, 5.687, 8.557], [9.721, 2.623, 6.09], [0.142, 8.145, 9.787], [7.739, 4.984, 0.021], [6.48, 0.521, 0.112], [5.087, 9.047, 0.927], [5.933, 2.86, 1.026], [1.284, 1.553, 2.88], [2.309, 7.418, 0.817], [1.86, 7.925, 7.923], [1.165, 9.598, 5.922], [7.98, 7.804, 9.738], [7.838, 0.667, 5.179], [3.08, 5.844, 3.529], [8.892, 0.567, 7.511], [5.568, 7.115, 3.352], [4.709, 8.332, 8.834], [10.204, 10.428, 4.049], [3.849, 0.619, 0.794], [7.607, 2.778, 3.031], [2.915, 2.905, 10.148], [8.052, 6.179, 3.981], [9.588, 5.309, 6.071]], "Si": [[7.585, 4.335, 9.179], [7.189, 7.421, 3.276], [5.634, 2.509, 6.392], [5.3, 10.613, 1.151], [4.986, 8.166, 7.255], [8.44, 1.65, 6.36], [0.381, 7.297, 8.379], [5.045, 5.268, 7.723], [2.229, 9.284, 7.081], [6.984, 2.08, 0.084], [9.589, 5.968, 4.608], [4.59, 5.862, 2.894]], "Ta": [[1.422, 0.163, 4.238], [9.227, 7.943, 0.415], [2.369, 2.029, 1.109], [10.503, 4.045, 7.258], [5.698, 2.816, 2.941]]}}, "structure_relaxed_by_dft": {"cubic_cell_side_angstrom": 10.634, "positions_angstrom": {"La": [[2.841, 9.306, 10.349], [9.354, 4.298, 1.645], [1.96, 3.628, 4.128], [8.486, 0.425, 2.753], [10.108, 0.756, 9.553], [5.37, 10.254, 5.008], [9.058, 9.125, 5.9], [2.764, 2.347, 7.811], [1.482, 7.491, 2.986], [2.312, 5.273, 10.517], [6.039, 7.082, 10.554]], "O": [[2.199, 10.532, 8.239], [0.46, 2.672, 8.538], [7.733, 7.513, 1.71], [10.51, 4.938, 3.659], [8.584, 2.006, 0.477], [7.208, 2.631, 6.663], [6.855, 2.816, 9.272], [5.44, 2.103, 4.75], [6.21, 8.83, 6.604], [3.677, 4.993, 8.665], [5.451, 4.545, 3.392], [2.593, 9.656, 3.53], [4.875, 1.248, 7.021], [5.852, 0.532, 2.624], [1.328, 0.649, 0.333], [4.518, 5.707, 1.177], [3.673, 2.655, 2.542], [2.292, 1.506, 5.406], [8.849, 4.239, 8.416], [9.852, 7.821, 7.453], [9.427, 9.739, 0.977], [10.266, 6.501, 1.294], [1.194, 3.667, 1.363], [4.868, 3.878, 6.663], [10.277, 7.43, 4.491], [3.685, 9.013, 6.505], [4.808, 6.569, 6.791], [1.538, 4.025, 6.458], [7.413, 8.862, 3.95], [6.315, 5.281, 8.482], [0.55, 5.731, 8.614], [9.73, 2.65, 6.106], [0.206, 8.207, 9.818], [7.698, 4.963, 0.044], [6.495, 0.484, 0.078], [5.113, 9.053, 0.955], [5.947, 2.792, 1.016], [1.22, 1.603, 2.951], [2.327, 7.472, 0.896], [1.849, 7.946, 7.93], [1.131, 9.668, 5.968], [8.103, 7.754, 9.744], [7.917, 0.657, 5.157], [3.131, 5.836, 3.451], [8.948, 0.574, 7.506], [5.615, 7.068, 3.223], [4.679, 8.218, 8.871], [10.254, 10.304, 4.005], [3.866, 0.616, 0.817], [7.655, 2.751, 3.018], [2.921, 2.884, 10.21], [8.09, 6.165, 3.935], [9.617, 5.365, 6.074]], "Si": [[7.472, 4.344, 9.199], [7.226, 7.409, 3.255], [5.648, 2.471, 6.336], [5.325, 10.623, 1.146], [4.918, 8.135, 7.279], [8.473, 1.639, 6.356], [0.375, 7.342, 8.404], [4.885, 5.199, 7.655], [2.18, 9.342, 7.135], [6.994, 2.042, 0.04], [9.62, 5.959, 4.589], [4.622, 5.816, 2.782]], "Ta": [[1.425, 0.229, 4.299], [9.315, 7.948, 0.442], [2.38, 2.049, 1.14], [10.447, 4.082, 7.305], [5.764, 2.767, 2.915]]}}, "run_times": ["a learned potential's quench at 7 K/ps in LAMMPS, 4 melts to a run, 4 runs (402 to 403 atoms): 3,059 to 3,662 s each on 4 vCPUs (AMD EPYC, Intel Xeon).", "a learned potential's quench of 6 small cells in LAMMPS (76 atoms): 213 s on 4 vCPUs (AMD EPYC).", "r²SCAN relaxation, 6 runs (76 to 82 atoms): 70 to 160 s each on 16 vCPUs (AMD EPYC, Intel Xeon).", "r²SCAN single point, 6 runs (76 to 82 atoms): 7 to 13 s each on 16 vCPUs (AMD EPYC, Intel Xeon).", "HSE06 single point, 6 runs (76 to 82 atoms): 18 to 78 s each on 16 vCPUs (AMD EPYC, Intel Xeon)."]}